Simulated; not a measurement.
{"property": "segregation of a dopant, solute or vacancy to a planar fault", "host": "Al", "host_structure": "fcc", "fault": "coherent twin boundary on (1 1 1)", "guest": "interstitial N", "series": ["Interstitials at the coherent twin boundary on (1 1 1) in fcc Al"], "definition": "A segregation energy is that of the cell with the guest at a site, less that with it at the reference, 8.7 Å from the fault's middle. A negative one means that the fault binds the guest.", "method": "r²SCAN in VASP 6.6.1, with plane waves and PAW, in a fixed periodic cell of 192 sites, in which the faults lie 18 Å apart and the guest 9.8 Å from its images. The learned potential PET-MAD, which knows no charge, relaxed 10 starts, in the empty spheres near the fault and far from it. r²SCAN relaxed every atom from 6 starts, among them the potential's lowest forms, with no shake to break a start's symmetry. It took the PAW files Al and N, and our own optimiser moved the atoms. Any Bader charges are critic2's, on VASP's grid, and any moments are within the PAW spheres. The plane waves had a cutoff of 500 eV, with Gaussian smearing of 0.2 eV, and energies are taken to zero width. It was relaxed on 4×4×1 k-points, and its energy is on 10×10×2. Each final structure was run with and without spin, on the coarser mesh, and the lower state kept. PBEsol and RPBE repeated the main sites as single points on r²SCAN's structures, at 500 and 500 eV. The structures were scaled by 1.007 for PBEsol and 1.018 for RPBE, which brings the pure host to that functional's own volume. There is no spin–orbit coupling, and no vibration or temperature. Neighbours are listed out to 3.44 Å, or to 1.22 times the nearest one's distance if that is more. The clean fault's and the perfect crystal's values are from smaller cells, with their own meshes and cutoffs.", "known_errors": "These segregation energies haven't been checked against measurements. Wider or longer cells, or denser k-meshes, moved the energies of ten substitutional solutes in nonmagnetic elemental metals by 0.005 eV (5%) on average, and at most by 0.02. Larger cells weren't tried in compounds. A search with three times the starts and no symmetry changed one of 13 cases drawn at random, none of them an interstitial, by over 0.01 eV. That was Ni in TiN, by 0.06, which can leave its site in several directions. A metal's expansion is an estimate, corrected by the finer mesh's stress and a guessed stiffness, and can differ by 0.05 Å from its relaxed structure's. Any checks and tests that are quoted were made in another program, our DFT code, on like cells. On six nonmagnetic solutes in metals, the two programs' segregation energies differed on average by 0.005 eV (6%) in r²SCAN, and 0.006 (9%) in PBEsol and RPBE.", "segregation_energy_on_the_lowest_site_found_in_the_fault's_own_layers_eV": {"r2SCAN": -0.017, "PBEsol": -0.009, "RPBE": -0.005}, "agreement": "A method is within 0.01 of zero, so the sign is unsure. They span 0.012, or 116% of their mean size.", "sites": [{"height_ang": -0.38, "segregation_energy_eV": {"r2SCAN": -0.007}, "r2SCAN": {"neighbours_ang": "3 Al at 1.849, 1 Al at 1.914, 1 Al at 2.834, 3 Al at 3.330", "bader_charge_e": -2.5, "segregation_on_the_coarser_mesh_eV": -0.016}}, {"height_ang": -1.71, "segregation_energy_eV": {"r2SCAN": -0.017, "PBEsol": -0.009, "RPBE": -0.005}, "r2SCAN": {"neighbours_ang": "4 Al at 1.851, 6 Al at 3.343, 3 Al at 3.348, 3 Al at 3.381", "bader_charge_e": -2.5, "segregation_on_the_coarser_mesh_eV": -0.05}}, {"height_ang": -2.91, "segregation_energy_eV": {"r2SCAN": 0.036}, "r2SCAN": {"neighbours_ang": "4 Al at 1.849, 9 Al at 3.341, 3 Al at 3.378", "bader_charge_e": -2.5, "segregation_on_the_coarser_mesh_eV": 0.009}}, {"height_ang": -4.06, "segregation_energy_eV": {"r2SCAN": 0.042}, "r2SCAN": {"neighbours_ang": "3 Al at 1.845, 1 Al at 1.854, 3 Al at 3.335, 3 Al at 3.348, 6 Al at 3.354", "bader_charge_e": -2.5, "segregation_on_the_coarser_mesh_eV": 0.008}}, {"height_ang": -8.07, "segregation_energy_eV": {"r2SCAN": 0.823}, "r2SCAN": {"neighbours_ang": "1 Al at 2.021, 4 Al at 2.033, 1 Al at 2.047", "bader_charge_e": -2.9, "segregation_on_the_coarser_mesh_eV": 0.866}}, {"height_ang": -8.66, "role": "the reference", "stands_at_eV": 0.0, "r2SCAN": {"neighbours_ang": "4 Al at 1.849, 3 Al at 3.340, 9 Al at 3.351", "bader_charge_e": -2.5}}], "relaxation_volume_at_the_reference_from_the_cell's_pressure_r2SCAN_ang3": 11.6, "clean_fault_r2SCAN": {"energy_mJ_per_m2": 64.7, "expansion_along_the_normal_ang": 0.02, "volume_for_each_site_ang3": 15.91}, "perfect_crystal_r2SCAN": {"space_group": "Fm-3m (225)", "unstrained_cell_to_which_the_indices_refer": {"a_ang": 3.989, "b_ang": 3.989, "c_ang": 3.989, "alpha": 90.0, "beta": 90.0, "gamma": 90.0}, "bulk_modulus_at_fixed_shape_and_sites_GPa": 93}, "structures_r2SCAN": {"about": "The atoms are those nearest the guest, in Å from it, with z along the fault's normal.", "cell_ang": [[8.462, -4.885, 0.0], [0.0, 9.771, 0.0], [0.0, 0.0, 36.941]], "at_a_height_of_-1.71_ang": ["N 0.000 0.000 0.000", "Al 0.000 0.000 1.848", "Al -1.500 -0.866 -0.655", "Al 0.000 1.732 -0.655", "Al 1.500 -0.866 -0.655", "Al 1.435 2.468 1.739", "Al 2.855 0.009 1.739", "Al -1.420 -2.477 1.739", "Al 1.420 -2.477 1.739", "Al -2.855 0.009 1.739", "Al -1.435 2.468 1.739", "Al 2.848 1.644 -0.628", "Al 0.000 -3.289 -0.628", "Al -2.848 1.644 -0.628", "Al 1.425 0.823 -2.954", "Al 0.000 -1.646 -2.954", "Al -1.425 0.823 -2.954", "Al -1.417 4.079 -0.615", "Al 2.824 -3.267 -0.615", "Al -1.418 -0.819 4.064", "Al 0.000 1.638 4.064", "Al 1.418 -0.819 4.064", "Al -2.828 -1.633 -2.945", "Al 2.828 -1.633 -2.945", "Al 0.000 3.265 -2.945", "Al -4.228 -2.441 1.728", "Al 0.000 4.882 1.728", "Al 4.228 -2.441 1.728", "Al 2.833 1.636 4.057", "Al 0.000 -3.271 4.057"], "at_the_reference": ["N 0.000 0.000 0.000", "Al -1.511 0.872 -0.610", "Al 0.000 -1.744 -0.610", "Al 1.511 0.872 -0.610", "Al 0.000 0.000 1.851", "Al -2.847 -1.644 -0.592", "Al 2.847 -1.644 -0.592", "Al 0.000 3.288 -0.592", "Al -1.430 -0.826 -2.916", "Al 1.431 2.466 1.760", "Al 0.000 1.651 -2.916", "Al 2.851 0.007 1.760", "Al 1.430 -0.826 -2.916", "Al -1.420 -2.473 1.760", "Al 1.420 -2.473 1.760", "Al -2.851 0.007 1.760", "Al -1.431 2.466 1.760", "Al -2.827 3.269 -0.576", "Al 1.418 -4.083 -0.576", "Al 2.826 1.631 -2.906", "Al 0.000 -3.263 -2.906", "Al -2.826 1.631 -2.906", "Al -1.417 -0.818 4.069", "Al 0.000 1.636 4.069", "Al 1.417 -0.818 4.069", "Al -4.222 -2.437 1.753", "Al 0.000 4.875 1.753", "Al 4.222 -2.437 1.753", "Al -1.415 4.080 -2.902", "Al 2.826 -3.265 -2.902"]}, "run_times": ["r²SCAN relaxation of the perfect crystal, in VASP (1 atoms): 258 s on 16 vCPUs (AMD EPYC).", "r²SCAN relaxation of a fault, with single points of it and of the perfect crystal, in VASP (16 atoms): 1,008 s on 32 vCPUs (AMD EPYC).", "a search of a guest's sites and forms on the learned potential PET-MAD (192 atoms): 60 s on 16 vCPUs (AMD EPYC).", "r²SCAN runs of the wide cell without a guest, in VASP, 2 runs (192 atoms): 6,340 to 6,526 s each on 32 vCPUs (AMD EPYC).", "r²SCAN relaxation and single point of a guest at one site, in VASP, 6 runs (193 atoms): 13,846 to 22,867 s each on 32 vCPUs (AMD EPYC, Intel Xeon).", "PBEsol search for the perfect crystal's volume, in VASP (1 atoms): 50 s on 16 vCPUs (AMD EPYC).", "PBEsol single points on r²SCAN's structures, in VASP, 2 runs (193 atoms): 7,752 to 8,260 s each on 32 vCPUs (AMD EPYC).", "RPBE search for the perfect crystal's volume, in VASP (1 atoms): 55 s on 16 vCPUs (AMD EPYC).", "RPBE single points on r²SCAN's structures, in VASP, 2 runs (193 atoms): 7,865 to 11,380 s each on 32 vCPUs (AMD EPYC)."]}